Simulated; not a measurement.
{"property": "nucleation of a metal on a surface: a small cluster, flat against heaped", "metal": "Zn", "atoms": 6, "substrate": "bare rutile TiO₂(110)", "series": ["Zn clusters on bare rutile TiO₂(110), by the number of atoms", "Clusters of 6 atoms on bare rutile TiO₂(110), by the metal", "Clusters of 6 Zn atoms, by the substrate"], "slab": "The slab was cut from the bulk crystal, with 3 trilayers, of which the lowest is held. Its back has split water, which stands in for the crystal below. Its cell has 126 atoms. Binding on this face swings with the number of layers. The slab's highest filled level lies in its lower half, about 0.3 eV inside the upper half's gap.", "method": "Plane-wave PAW DFT, with a dipole correction, a 2×2 k-mesh and 0.03 eV of Gaussian smearing, from which the energies are extrapolated to none. r²SCAN+rVV10 (cutoff 570 eV) chose the structures. PBEsol (510 eV) and rev-vdW-DF2 (510 eV) relaxed those again wherever they give a value, with no wider search. All are on r²SCAN+rVV10's lattice. HSE06+D3(BJ) (510 eV) gives single points on r²SCAN+rVV10's structures. In the DFT code each final energy had a search for lower electronic states with collinear spins, which doesn't try every magnetic order. There is no spin–orbit, zero-point or thermal term, and no vibrations were calculated. The free atom is in each method's lowest state, which needn't be the real atom's.", "search": "The learned potentials PET-MAD-S v1.6.0 and PET-OMat-S v1.0.0 (with D3) and a third one relaxed 510 random, grown and altered starts, and any that split or came within 4.3 Å of its periodic image was dropped. r²SCAN+rVV10 at 450 eV on a 1×1 k-mesh shifted off Γ began to relax 22 of their low structures, and went on with 7, of which 3 had the full settings. A potential also chose some of the relaxations' steps, but every structure here ends on DFT's own forces (at most 0.06 eV/Å, or 0.08 in the other relaxed methods).", "definitions": "A cluster is heaped if an atom sits on top of others, or stands over 1.2 Å above one and clearly further from the slab, so an upright one counts. Any other is called flat, and can be tilted, puckered or even three-dimensional. Either may be a saddle. One under which a bond of the slab has parted counts apart, as reacted. Reactions, alloying and defects weren't searched for. But for their difference, the energies are of the lower of flat and heaped, and a positive binding is a gain.", "known_errors": "This method missed our own marks against measurements. In r²SCAN+rVV10, dimers' binding on metals had a median error of 47% (0.09 eV; always guessing the measured median gives 34%), too strong in 6 of 14, with the right sign in 10 of 11 changes over 0.1 eV. Lone atoms' binding, nearly all on metals, had a median error of 26% (0.53 eV; always guessing the measured median gives 15%), too strong in 21 of 26, with the right sign in 48 of 62 changes over 0.1 eV. Whether the flat cluster of six is the lower gave the observed wetting in 50 of 59 pairs, and wrongly said 'wets' in 9 and 'does not wet' in 0, while guessing that metals alone are wetted gets 50. No nitride, silica or passivated face was among these. A search of twice the effort from another seed, on 25 random pairs of this sort, ended over 0.1 eV lower for 8 of 129 structures and as much higher for 1 (by at most 1.2 eV, or 11% of that one's binding against free atoms). It found 6 forms that the first hadn't, and missed 3. With a denser mesh (and a metal one layer thicker) or a wider sheet, the binding per atom of 12 clusters of four against free atoms moved by at most 0.09 eV (2%). Heaped less flat moved by at most 0.11 eV (10% of its mean size), but for one case whose new search missed the lowest heap, by 2.0 eV.", "doubts": ["Some of these results are doubtful; see the notes after them."], "note": "Its flat form's atoms differ in height by 1.2 Å, so that form isn't a level layer.", "energies_eV": {"heaped less flat, for the whole cluster (positive if flat is lower)": {"r²SCAN+rVV10": 0.11, "PBEsol": -0.01, "rev-vdW-DF2": -0.11, "HSE06+D3(BJ)": 0.1}, "binding per atom, against lone adatoms": {"r²SCAN+rVV10": 0.69, "PBEsol": 0.68, "rev-vdW-DF2": 0.34, "HSE06+D3(BJ)": 0.53}, "binding of the last atom, against a lone adatom": {"r²SCAN+rVV10": 0.94, "PBEsol": 0.83, "rev-vdW-DF2": 0.29}, "energy per atom over the bulk metal": {"r²SCAN+rVV10": 0.6, "PBEsol": 0.65, "rev-vdW-DF2": 0.48}, "binding per atom, against free atoms": {"r²SCAN+rVV10": 1.08, "PBEsol": 0.93, "rev-vdW-DF2": 0.63, "HSE06+D3(BJ)": 0.86}, "binding against two clusters, of 4 and 2 atoms": {"r²SCAN+rVV10": 0.27, "PBEsol": 0.2, "rev-vdW-DF2": 0.1, "HSE06+D3(BJ)": 0.76}, "binding against two clusters, of 3 and 3 atoms": {"r²SCAN+rVV10": -0.16, "PBEsol": -0.19, "rev-vdW-DF2": -0.43}}, "agreement_on_the_sign": {"heaped less flat, for the whole cluster (positive if flat is lower)": "the methods disagree", "binding per atom, against lone adatoms": "all 4 methods agree"}, "structures_in_r²SCAN+rVV10": {"surface_cell_ang": [[10.97, 0.0], [3.31, 10.46]], "flat": {"shape": "three-dimensional", "raised_atoms": 0, "distances_between_neighbours_ang": [2.32, 2.33, 2.38, 2.42, 2.46, 2.58, 2.68, 2.97], "each_atom's_nearest_in_the_slab_ang": ["O 3.41", "O 2.04, O 2.05, O 2.30", "O 3.48", "O 1.88", "O 1.90", "O 1.90"], "heights_over_the_clean_slab's_highest_atom_but_H_ang": [2.13, 1.01, 2.17, 1.19, 1.35, 1.16], "largest_move_of_a_slab_atom_but_H_ang": 0.36, "bader_charge_e": 2.33, "atoms'_Hirshfeld_moments_muB": [-0.2, 0.0, -0.2, 0.0, 0.0, -0.1], "moment_of_the_cell_muB": -2.5, "work_function_eV": 3.92, "binding_within_the_cluster_lifted_off_and_frozen_eV": 0.72, "binding_of_that_frozen_cluster_to_the_slab_eV": 5.78, "distance_to_its_periodic_image_ang": 4.6, "atoms_from_its_middle_ang": ["Zn 1.11 0.36 0.63", "Zn 0.43 -1.98 -0.49", "Zn -1.11 -0.52 0.67", "Zn -3.10 0.18 -0.31", "Zn 3.29 0.16 -0.15", "Zn -0.62 1.81 -0.34"], "nearest_slab_atoms_ang": ["O -3.98 1.38 -1.46", "O 4.59 -0.36 -1.42", "O -1.53 3.06 -1.44", "O 2.21 -2.08 -1.49", "O -0.04 -3.72 -1.46", "O -0.08 -1.38 -2.65", "O -3.97 -1.09 -2.46", "O 2.28 0.40 -2.60", "O -1.56 0.63 -2.59", "O 0.81 2.38 -2.59", "Ti 1.13 -3.11 -2.90", "Ti 3.45 -1.34 -2.65", "Ti 0.37 0.45 -2.93", "Ti -5.17 0.52 -2.68", "Ti -2.06 -1.28 -2.93", "Ti -0.31 4.06 -2.62", "Ti -2.74 2.29 -2.74", "O 4.63 2.11 -2.59"]}, "heaped": {"shape": "three-dimensional", "raised_atoms": 1, "distances_between_neighbours_ang": [2.31, 2.32, 2.38, 2.39, 2.52, 2.55, 2.83, 2.88], "each_atom's_nearest_in_the_slab_ang": ["O 1.95, O 2.20", "O 3.40", "O 1.91", "O 3.70", "O 1.93", "O 1.87"], "heights_over_the_clean_slab's_highest_atom_but_H_ang": [1.17, 2.19, 1.15, 2.44, 1.15, 1.45], "largest_move_of_a_slab_atom_but_H_ang": 0.32, "bader_charge_e": 2.26, "atoms'_Hirshfeld_moments_muB": [0.0, 0.2, 0.1, 0.3, 0.1, 0.0], "moment_of_the_cell_muB": 2.4, "work_function_eV": 3.97, "binding_within_the_cluster_lifted_off_and_frozen_eV": 0.71, "binding_of_that_frozen_cluster_to_the_slab_eV": 5.68, "distance_to_its_periodic_image_ang": 4.8, "atoms_from_its_middle_ang": ["Zn 0.79 3.19 -0.42", "Zn 0.62 1.11 0.59", "Zn 1.59 -0.97 -0.44", "Zn -0.61 -0.91 0.85", "Zn -1.96 0.58 -0.44", "Zn -0.43 -3.00 -0.14"], "nearest_slab_atoms_ang": ["O 0.34 -3.97 -1.54", "O 2.66 -2.12 -1.53", "O -3.39 1.33 -1.50", "O 1.24 4.72 -1.54", "O -1.05 3.07 -1.63", "O -1.11 0.58 -2.64", "O 1.28 2.33 -2.72", "O 0.37 -1.43 -2.68", "Ti -0.02 4.01 -2.95", "O 2.71 0.32 -2.67", "Ti -2.33 2.29 -2.76", "O -2.02 -3.20 -2.58", "Ti 0.76 0.49 -3.01", "O -3.48 -1.14 -2.60", "Ti -0.87 -4.86 -2.68", "Ti 1.55 -3.04 -2.88", "Ti -1.59 -1.36 -3.01", "Ti 3.96 -1.28 -2.67"]}}, "states_in_HSE06+D3(BJ)": {"flat": {"moment_of_the_cell_muB": -4.0, "highest_filled_and_lowest_empty_level_on_the_mesh_from_the_vacuum_eV": [-3.77, -3.63]}, "heaped": {"moment_of_the_cell_muB": 4.0, "highest_filled_and_lowest_empty_level_on_the_mesh_from_the_vacuum_eV": [-3.73, -3.57]}, "clean slab": {"band_edges_from_the_vacuum_on_a_2x2_mesh_through_Gamma_eV": [-8.27, -4.88]}, "D3's_part_of_heaped_less_flat_which_can_jump_with_coordination_eV": 0.06}, "lone_adatom": {"binding_against_the_free_atom_eV": {"r²SCAN+rVV10": 0.39, "PBEsol": 0.25, "rev-vdW-DF2": 0.29, "HSE06+D3(BJ)": 0.32}, "in_r²SCAN+rVV10": {"each_atom's_nearest_in_the_slab_ang": ["O 2.15"], "heights_over_the_clean_slab's_highest_atom_but_H_ang": [1.09], "largest_move_of_a_slab_atom_but_H_ang": 0.14, "bader_charge_e": 0.27, "atoms'_Hirshfeld_moments_muB": [0.0], "moment_of_the_cell_muB": 0.0, "highest_filled_and_lowest_empty_level_on_the_mesh_from_the_vacuum_eV": [-5.94, -5.07]}}, "free_atom's_unpaired_electrons": {"r²SCAN+rVV10": 0.0, "PBEsol": 0.0, "rev-vdW-DF2": 0.0, "HSE06+D3(BJ)": 0.0}, "bulk_metal_cohesive_energy_eV": {"r²SCAN+rVV10": 1.69, "PBEsol": 1.58, "rev-vdW-DF2": 1.1}, "clean_slab_in_r²SCAN+rVV10": {"band_edges_from_the_vacuum_on_a_2x2_mesh_through_Gamma_eV": [-7.53, -5.3]}, "other_runs": "Those of the lone adatom, the clean slab and the other references are in this pair's record of two atoms, and each smaller cluster's in its own.", "notes_on_the_results": {"doubts": ["The program questioned the state or energy of the flat cluster in HSE06+D3(BJ) (gap_may_close, unconfirmed_state) and the heaped cluster in HSE06+D3(BJ) (gap_may_close)."]}, "run_times": ["relaxations with a learned potential, and not DFT, 5 runs (132 atoms): 2 to 43 s each on one shared H100.", "search for a cluster's structures on the learned potential PET-MAD-S v1.6.0 (132 atoms): 805 s on 8 vCPUs (Intel Xeon).", "search for a cluster's structures on the learned potential PET-OMat-S v1.0.0 (132 atoms): 689 s on 8 vCPUs (Intel Xeon).", "r²SCAN+rVV10 points of a first look at a cluster, in the DFT code, 13 runs (132 atoms): 13 to 17 s each on one H100.", "r²SCAN+rVV10 points of a first look at a cluster (first steps chosen on PET-MAD-S v1.6.0, corrected to them), in the DFT code, 5 runs (132 atoms): 23 to 32 s each on one H100.", "r²SCAN+rVV10 points of a first look at a cluster (first steps chosen on PET-OMat-S v1.0.0, corrected to them), in the DFT code, 4 runs (132 atoms): 21 to 22 s each on one H100.", "r²SCAN+rVV10 points that relax a cluster (first steps chosen on PET-OMat-S v1.0.0, corrected to them), in the DFT code, 3 runs (132 atoms): 24 to 29 s each on one H100.", "r²SCAN+rVV10 points that relax a cluster (first steps chosen on PET-MAD-S v1.6.0, corrected to them), in the DFT code (132 atoms): 31 s on one H100.", "r²SCAN+rVV10 points that relax a cluster, in the DFT code, 3 runs (132 atoms): 34 to 50 s each on one H100.", "r²SCAN+rVV10 points that relax a cluster, with the search for lower states, in the DFT code (132 atoms): 63 s on one H100.", "r²SCAN+rVV10 points that relax a cluster, with the search for lower states (first steps chosen on PET-OMat-S v1.0.0, corrected to them), in the DFT code, 2 runs (132 atoms): 93 to 106 s each on one H100.", "PBEsol points that relax a cluster, with the search for lower states (first steps chosen on PET-OMat-S v1.0.0, corrected to them), in the DFT code, 2 runs (132 atoms): 53 to 73 s each on one H100.", "rev-vdW-DF2 points that relax a cluster, with the search for lower states (first steps chosen on PET-OMat-S v1.0.0, corrected to them), in the DFT code, 2 runs (132 atoms): 61 to 69 s each on one H100.", "HSE06+D3(BJ) single point of a cluster on its slab, with the search for lower states, in the DFT code, 2 runs (132 atoms): 370 to 403 s each on one H100.", "r²SCAN+rVV10 single points of a cluster lifted off its slab, with the search for lower states, in the DFT code, 2 runs (6 atoms): 14 s each on one H100."]}